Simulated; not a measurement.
{"material": "Fm-3m Co₂MnSn(110) on F-43m InAs(110)", "family": "metals on semiconductors and insulators", "design": {"substrate": "InAs", "film": "Co2MnSn", "fit": 1}, "method": "One abrupt interface between two stoichiometric slabs in vacuum, at 0 K, with the film strained to the substrate. Indices are on the axes of each space group's standard setting. Each crystal was relaxed beforehand in r²SCAN+rVV10 in VASP. The learned potential PET-MAD ranked its faces and endings, and with D3 chose the arrangement, and but for magnetic metals and some other magnets set the film's thinning and inner displacements and each slab's far face, which DFT holds as they are. r²SCAN+rVV10 in our DFT code (PAW, 480 eV, dipole correction) relaxed up to 6 Å on each side of the interface, and the same atoms of each slab alone, for up to three pairs of endings. The values are those of the pair with the highest work of separation less the cost of its two cuts, which is the potential's less what the bare slabs gain in DFT. Band edges are those of the unstrained bulk crystals in HSE06, plus any spin–orbit shift from r²SCAN in VASP, lined up by the atoms' potentials in each slab's middle, and followed to the interface along any field there.", "check_against_measurements": {"summary": "The barriers were compared with published measurements on 249 pairs, whatever face was measured and with a pair's two barriers related by its measured gap, and were 0.45 eV off for electrons and 0.53 for holes (root mean square), with the largest misses on wide gaps. Their differences between two substrates under one metal beat predicting none, though for electrons only narrowly without the gaps of over 5 eV, but those between two metals on one substrate didn't: they were 0.44 eV off against 0.38, though 70% of those measured at 0.2 eV or more had the right sign. The works were compared with those of 62 pairs, mostly from liquid drops on ceramics or glass and then raised by 28% (the median by which the solid metals' calculated surface energies exceed their liquids' measured surface tensions), and were 0.76 J/m² too high on average, most of all on nitrides, SiC and diamond, and their differences were worse than predicting none (1.04 against 0.54 J/m²). The dipole is unchecked. Where two metals' barriers were calculated to differ by 0.65 eV or more, the measured difference was typically a third of that, so a ranking of metals is the calculation's, and may not hold in real contacts. The 25 electron barriers that were calculated at 0.6 eV or less, with 1.5 eV or more for holes, were 0.5 eV too low on average. About a fifth of the library was added after this comparison: most of its magnets, ordered alloys and semimetals, every crystal of over 24 atoms, and those with Pr, Nd or a noble gas. Eleven electron barriers with those metals, seven of them Cr's, were then 0.77 eV off, or 0.43 without Cr on BN, which was 2.2 eV too low. Three more were stopped unfinished.", "properties": {"electron barrier": {"bar": "missed, with an error in a change of substrate of 0.63 eV, against a bar of 0.40 and 1.31 for predicting no change", "least_change_taken_as_resolved": "0.65 eV"}, "hole barrier": {"bar": "missed, with an error in a change of substrate of 0.80 eV, against a bar of 0.40 and 1.71 for predicting no change", "least_change_taken_as_resolved": "0.8 eV"}}, "failed": {"a barrier's change between two metals on one substrate": "an error of 0.44 eV, against a bar of 0.40 and 0.38 for predicting no change", "work of separation": "an error in a change of 1.04 J/m², against a bar of 0.45 and 0.54 for predicting no change"}}, "known_limit": "Against measurements of liquid metals on crystals with a gap, this method's works of separation did worse than predicting no change. They are those of ideal, clean faces, and can be many times the measured ones, above all on diamond, SiC and nitrides. Our DFT code often warns that a k-mesh, which is shifted off Γ, lacks the crystal's symmetry. For 107 bulk crystals with that warning, the HSE06 gaps were within 0.1 eV of VASP's. Its effect on the slabs is untested.", "warnings": ["r²SCAN often makes a magnetic metal's moments too large, as it may Co₂MnSn's.", "Nothing tests how far the two crystals would react in time, or whether this interface could be grown. Other faces, endings or oxygen contents can give very different values."], "caution": "Some of these results are doubtful; see the notes after them.", "substrate": {"formula": "InAs", "space_group": "F-43m", "lattice_lengths_A": [6.088, 6.088, 6.088], "face": "(110)", "cells_in_the_ending": 1, "outer_planes_before_relaxing": "InAs, InAs at 2.2 Å", "on_the_relaxed_bare_face": "each element's outermost atom lies at a depth of 0.0 Å for As and 0.7 Å for In", "hse06_gap_eV": 0.29, "r2scan_rvv10_gap_without_spin_orbit_coupling_eV": 0.12, "spin_orbit_coupling_included": true, "bare_ionisation_energy_eV": 5.13, "bare_electron_affinity_eV": 4.84}, "film": {"formula": "Co2MnSn", "space_group": "Fm-3m", "lattice_lengths_A": [5.935, 5.935, 5.935], "face": "(110)", "cells_in_the_ending": 1, "outer_planes_before_relaxing": "Co₂MnSn, Co₂MnSn at 2.1 Å", "on_the_relaxed_bare_face": "each element's outermost atom lies at a depth of 0.0 Å for Sn, 0.1 Å for Co and 0.2 Å for Mn", "note": "The lattice lengths are the unstrained crystal's, and the bare levels the strained film's.", "bare_work_function_eV": 4.55}, "fit": "1 cell of Co₂MnSn(110) on 1 of InAs(110), with [1-10] along [1-10], in 26.2 Å² and 46 atoms; the film is strained by +2.6% and +2.6% in the plane and −2.8% along its normal", "values": {"electron_barrier_eV": -0.64, "hole_barrier_eV": 0.93, "work_of_separation_J_per_m2": 1.83, "shortest_distance_across_A": 2.27, "interface_dipole_eV": 0.36}, "standard_errors": {"electron_barrier_eV": 0.64, "hole_barrier_eV": 0.64, "interface_dipole_eV": 0.64}, "definitions": {"electron_barrier_eV": "The substrate's conduction edge less the Fermi level.", "hole_barrier_eV": "The Fermi level less the substrate's valence edge.", "work_of_separation_J_per_m2": "The energy to part the interface into two relaxed slabs, with the film still strained.", "shortest_distance_across_A": "The shortest distance between an atom of the substrate and one of the film.", "interface_dipole_eV": "How far joining raises the film's levels against the substrate's, from where a common vacuum level puts them.", "standard_errors": "Rough allowances for tied endings, a field in a slab, charge in r²SCAN's bands or a semimetal's gap on the k-mesh. They aren't statistical, and leave out the method's own error."}, "search": ["the learned potential PET-MAD, with D3's dispersion, relaxed 32 placings, and has a work of separation of 2.08 J/m² for this one", "InAs ends, before relaxing and in one cell of its face, in InAs, InAs at 2.2 Å", "Co₂MnSn ends, before relaxing and in one cell of its face, in Co₂MnSn, Co₂MnSn at 2.1 Å", "the potential has no spin, and was given Ni in place of Co and Cr in place of Mn", "in the search, magnetic Co₂MnSn kept its bulk's structure throughout"], "other_endings": [], "bonding": "shortest distance across 2.27 Å (Co–As, the film's atom first); contacts within 1.17 times their covalent radii and 0.7 Å of both atoms' shortest: Co–As 7.6 per nm² at 2.27–2.45 Å, Mn–As 7.6 per nm² at 2.82–2.94 Å, Mn–In 3.8 per nm² at 2.83 Å, Sn–In 3.8 per nm² at 2.85 Å, Co–In 3.8 per nm² at 2.98 Å", "magnetism": ["bulk Co₂MnSn is ferromagnetic, with 1.0 µB on Co and 3.4 µB on Mn and 5.2 µB for each formula unit, which came lowest from 10 collinear starts in VASP's r²SCAN before it was relaxed, by 96 meV for each magnetic atom; longer and non-collinear orders weren't tried, and the real crystal's may differ", "in our DFT code's spheres, which differ from VASP's, its magnetic atoms nearest the interface have 0.9 to 1.4 µB on Co and 3.6 µB on Mn, against 1.7 µB on Co and 3.7 µB on Mn at the bare face; inside the slab they have 1.1 µB on Co and 3.4 µB on Mn", "with spins started as in the bulk, the joined cell has 34.2 µB, and its parts 35.5"], "moments_of_the_structures_atoms_bohr_magnetons": [0.0, 0.0, 0.0, 0.0, 0.0, 0.0, 0.0, 0.0, 0.0, 0.0, 0.0, 0.0, 0.0, -0.0, -0.0, 0.0, 0.0, -0.0, 0.0, 0.01, -0.0, -0.0, 1.6, 1.6, 3.78, -0.06, 1.12, 1.13, 3.43, -0.05, 1.08, 1.09, 3.41, -0.05, 1.06, 1.05, 3.42, -0.05, 1.2, 1.24, 3.45, -0.05, 1.42, 0.93, 3.61, -0.03], "structure": {"cell_A": [[4.305, 0.0, 0.0], [0.0, 6.088, 0.0], [0.0, 0.0, 48.0]], "symbols": "In As In As In As In As In As In As In As In As In As In As In As Co Co Mn Sn Co Co Mn Sn Co Co Mn Sn Co Co Mn Sn Co Co Mn Sn Co Co Mn Sn", "substrate_atoms": 22, "positions_from_the_learned_potential_A": [[0.0, 0.43, 7.71], [2.16, 1.72, 6.97], [2.16, 3.03, 9.29], [0.01, 4.55, 9.41], [0.0, 0.02, 11.56], [2.16, 1.55, 11.5], [2.15, 3.04, 13.68], [0.0, 4.57, 13.68], [4.3, 6.09, 15.83], [2.15, 1.52, 15.83], [2.15, 3.04, 17.98], [4.3, 4.57, 17.98], [0.0, 0.0, 20.14], [2.15, 1.52, 20.14], [2.15, 3.04, 22.29], [0.0, 4.57, 22.29], [4.3, 0.04, 24.36], [2.15, 1.54, 24.49], [2.13, 3.04, 26.64], [4.28, 4.55, 26.51], [0.09, 6.09, 28.56], [2.12, 1.7, 28.99], [3.72, 2.94, 41.03], [3.72, 5.99, 41.03], [1.56, 4.46, 41.03], [1.56, 1.42, 41.03], [1.56, 5.99, 38.99], [1.56, 2.94, 38.99], [3.72, 1.42, 38.99], [3.72, 4.46, 38.99], [3.72, 2.94, 36.95], [3.72, 5.99, 36.95], [1.56, 4.46, 36.95], [1.56, 1.42, 36.95], [1.56, 5.99, 34.91], [1.56, 2.94, 34.91], [3.72, 1.42, 34.91], [3.72, 4.46, 34.91], [3.72, 2.94, 32.87], [3.72, 5.99, 32.87], [1.56, 4.46, 32.87], [1.56, 1.42, 32.87], [1.56, 5.99, 30.83], [1.56, 2.94, 30.83], [3.72, 1.42, 30.83], [3.72, 4.46, 30.83]], "relaxed_positions_A": [[0.0, 0.43, 7.71], [2.16, 1.72, 6.97], [2.16, 3.03, 9.29], [0.01, 4.55, 9.41], [0.0, 0.02, 11.56], [2.16, 1.55, 11.5], [2.15, 3.04, 13.68], [0.0, 4.57, 13.68], [4.3, 6.09, 15.83], [2.15, 1.52, 15.83], [2.15, 3.04, 17.98], [4.3, 4.57, 17.98], [0.0, 0.0, 20.14], [2.15, 1.52, 20.14], [2.15, 3.04, 22.29], [0.0, 4.57, 22.29], [4.3, 0.03, 24.41], [2.15, 1.55, 24.47], [2.14, 3.06, 26.65], [4.29, 4.6, 26.56], [0.04, 6.21, 28.59], [2.17, 1.87, 29.05], [4.23, 3.15, 41.18], [4.23, 6.19, 41.18], [2.08, 4.67, 41.18], [2.08, 1.63, 41.18], [2.08, 6.19, 39.14], [2.08, 3.15, 39.14], [4.23, 1.63, 39.14], [4.23, 4.67, 39.14], [4.23, 3.15, 37.1], [4.23, 6.19, 37.1], [2.08, 4.67, 37.1], [2.08, 1.63, 37.1], [2.08, 6.17, 35.04], [2.08, 3.17, 35.02], [4.23, 1.62, 35.05], [4.23, 4.67, 35.03], [4.24, 3.11, 32.99], [4.23, 6.2, 32.94], [2.08, 4.69, 32.95], [2.08, 1.6, 32.99], [2.08, 6.21, 30.76], [2.09, 3.13, 30.94], [4.24, 1.67, 30.95], [4.23, 4.58, 30.93]], "largest_force_eV_per_A": 0.047}, "notes_on_the_results": {"warnings": ["r²SCAN all but closes InAs's gap, so its edges are less sure.", "The Fermi level has reached r²SCAN's own conduction band, whose carriers hold it back, so the barriers are less sure. The edges are read just behind the relaxed atoms.", "A negative barrier's size isn't reliable, since the edges were corrected after the charge had settled, and the k-mesh misses the band's extremum. It means that there is little or no barrier, and that the other is about the gap."]}, "run_times": ["structure search with the learned potential PET-MAD and D3 (46 atoms): 110 s on 16 vCPUs (AMD EPYC).", "r²SCAN+rVV10 potentials and edges of a bulk crystal in our DFT code (2 atoms): 4 s on 16 vCPUs (AMD EPYC).", "HSE06 band edges of a bulk crystal in our DFT code (2 atoms): 6 s on 16 vCPUs (AMD EPYC).", "r²SCAN+rVV10 relaxation of a slab in our DFT code, 3 runs (22 to 46 atoms): 32 to 980 s each on 16 vCPUs (AMD EPYC, Intel Xeon).", "r²SCAN+rVV10 single point of a slab in our DFT code, 3 runs (22 to 46 atoms): 65 to 319 s each on 16 vCPUs (Intel Xeon)."]}